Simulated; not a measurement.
{"property": "segregation of a dopant, solute or vacancy to a planar fault", "host": "Ti", "host_structure": "hcp", "fault": "top of the slip by 1/3[-1 2 -1 0] on (1 0 -1 0)", "guest": "S on a site of Ti", "series": ["Guests on sites of Ti at the top of the slip by 1/3[-1 2 -1 0] on (1 0 -1 0) in hcp Ti"], "definition": "A negative one means that the fault binds the guest. The crystal has slipped by 0.35 of the vector, where its energy is highest, so a negative one lowers the barrier to slip.", "method": "r²SCAN, with plane waves and PAW, in a fixed periodic cell of 144 sites, in which the faults lie 23 Å apart and the guest 11.0 Å from its images. The learned potential PET-MAD, which knows no charge, relaxed 15 starts, with the guest or its neighbours pushed off each site. r²SCAN relaxed every atom, from each ideal site and from a form off it, keeping each start's symmetry, with each atomic plane's centre held sideways. The plane waves faded out smoothly about a cutoff of 360 eV, with Gaussian smearing of 0.2 eV, and energies are taken to zero width. It was relaxed on 3×3×1 k-points, and its energy is on 6×6×2. The DFT code's search for lower electronic states ran on each final structure, on the coarser mesh, and included magnetic ones. PBEsol and RPBE repeated the main sites as single points on r²SCAN's structures, at 330 and 330 eV. The structures were scaled by 0.989 for PBEsol and 1.011 for RPBE, which brings the pure host to that functional's own volume. There is no spin–orbit coupling, and no vibration or temperature. Neighbours are listed out to 3.51 Å, or to 1.22 times the nearest one's distance if that is more. As the guest left the centre of a far site, it was also pushed that way at each site where it had stayed at the centre, and the opposite way to its move at every site, and relaxed again.", "known_errors": "These segregation energies haven't been checked against measurements. Wider or longer cells, or denser k-meshes, moved the energies of ten substitutional solutes in nonmagnetic elemental metals by 0.005 eV (5%) on average, and at most by 0.02. Larger cells weren't tried in compounds. A search with three times the starts and no symmetry changed one of 13 cases drawn at random, none of them an interstitial, by over 0.01 eV. That was Ni in TiN, by 0.06, which can leave its site in several directions. A metal's expansion is an estimate, corrected by the finer mesh's stress and a guessed stiffness, and can differ by 0.05 Å from its relaxed structure's.", "doubts": ["Some of these results are doubtful; see the notes after them."], "segregation_energy_on_the_site_nearest_the_fault's_middle_eV": {"PBEsol": -0.001, "RPBE": -0.139}, "lowest_site_near_the_fault": {"height_ang": -1.85, "segregation_energy_eV": {"PBEsol": -0.479, "RPBE": -0.643}}, "clean_fault_r2SCAN": {"energy_mJ_per_m2": 294, "expansion_along_the_normal_ang": 0.18, "volume_for_each_site_ang3": 17.45}, "perfect_crystal_r2SCAN": {"space_group": "P6_3/mmc (194)", "unstrained_cell_to_which_the_indices_refer": {"a_ang": 2.936, "b_ang": 2.936, "c_ang": 4.639, "alpha": 90.0, "beta": 90.0, "gamma": 120.0}, "bulk_modulus_at_fixed_shape_and_sites_GPa": 117}, "structures_r2SCAN": {"about": "The atoms are those nearest the guest, in Å from it, with z along the fault's normal.", "cell_ang": [[5.872, -9.278, 0.0], [5.872, 9.278, 0.0], [0.44, 0.0, 23.067]], "at_a_height_of_-0.81_ang": ["S 0.000 0.000 0.000", "Ti 1.054 -0.453 2.071", "Ti -0.983 -0.315 -2.199", "Ti -2.383 -0.361 0.611", "Ti -1.141 2.126 -0.658", "Ti 1.828 1.809 -0.333", "Ti -0.721 -2.543 -0.428", "Ti 1.936 -0.492 -1.787", "Ti -0.536 1.916 2.005", "Ti 2.127 -2.838 -0.430", "Ti -0.561 -2.819 2.257", "Ti 0.543 1.953 -3.087", "Ti 3.718 -0.485 0.715", "Ti -1.945 -0.383 3.291", "Ti 2.567 1.978 2.259", "Ti 0.596 -2.730 -2.967", "Ti 0.576 4.185 0.506", "Ti -3.829 -0.381 -2.092", "Ti 2.536 -2.770 2.257", "Ti -3.928 1.878 -0.504", "Ti -2.422 1.954 -3.094", "Ti -3.442 1.949 2.144", "Ti -3.718 -2.748 -0.516", "Ti 0.594 -0.402 -4.615", "Ti -2.353 -2.738 -2.980", "Ti -3.451 -2.614 2.144", "Ti 3.417 1.876 -2.903", "Ti -2.329 4.240 0.622", "Ti 0.928 1.692 4.522", "Ti -0.921 4.315 -2.175"], "at_the_reference": ["S 0.000 0.000 0.000", "Ti 1.409 0.000 2.180", "Ti -1.409 0.000 2.180", "Ti 0.000 -1.831 -1.866", "Ti 0.000 1.831 -1.866", "Ti 2.664 0.000 -0.526", "Ti -2.663 0.000 -0.526", "Ti -1.453 -2.346 0.534", "Ti -1.453 2.346 0.534", "Ti 1.453 -2.346 0.533", "Ti 1.453 2.346 0.533", "Ti -1.582 0.000 -3.194", "Ti 1.584 0.000 -3.193", "Ti 0.000 -2.360 3.108", "Ti 0.000 2.360 3.108", "Ti -2.906 -2.338 -2.084", "Ti -2.906 2.338 -2.084", "Ti 2.907 -2.339 -2.084", "Ti 2.907 2.339 -2.084", "Ti 0.001 4.538 -0.457", "Ti 0.001 -4.538 -0.457", "Ti 0.000 0.000 4.725", "Ti 2.914 -2.328 3.006", "Ti 2.914 2.328 3.006", "Ti -2.913 -2.328 3.006", "Ti -2.913 2.328 3.006", "Ti -4.348 0.000 2.101", "Ti 4.350 0.000 2.101", "Ti -4.384 -2.275 0.402", "Ti -4.384 2.275 0.402"]}, "notes_on_the_results": {"doubts": ["The guest lies 0.41 Å off its site at the reference, and not every direction was tried at each site. ", "r²SCAN gave the host's atoms moments of up to 0.68 μB, though it isn't a magnet, and magnetised the fault even without a guest. It tends to overstate metals' magnetism."]}, "run_times": ["r²SCAN relaxation of the perfect crystal, in the DFT code (2 atoms): 17 s on 8 vCPUs (AMD EPYC).", "r²SCAN single points of the perfect crystal, in the DFT code (18 atoms): 259 s on 8 vCPUs (AMD EPYC).", "r²SCAN relaxations and single points along a slip, in the DFT code, 2 runs (18 atoms): 1,032 to 3,156 s each on 16 vCPUs (AMD EPYC).", "a search of a guest's sites and forms on the learned potential PET-MAD (144 atoms): 102 s on 16 vCPUs (AMD EPYC).", "r²SCAN runs of the wide cell without a guest, in the DFT code, 2 runs (144 atoms): 139 to 595 s each on 16 vCPUs (AMD EPYC, Intel Xeon).", "r²SCAN relaxation and single point of a guest at one site, in the DFT code, 15 runs (144 atoms): 4,530 to 17,338 s each on 32 vCPUs (AMD EPYC, AMD EPYC 9755, Intel Xeon).", "PBEsol search for the perfect crystal's volume, in the DFT code (2 atoms): 5 s on 8 vCPUs (AMD EPYC).", "PBEsol single points on r²SCAN's structures, in the DFT code, 2 runs (144 atoms): 1,128 to 1,185 s each on 16 vCPUs (AMD EPYC 9755, Intel Xeon 6975P-C).", "PBEsol single points on r²SCAN's structures, in the DFT code (144 atoms): 38 s on one H100.", "RPBE search for the perfect crystal's volume, in the DFT code (2 atoms): 7 s on 8 vCPUs (AMD EPYC).", "RPBE single points on r²SCAN's structures, in the DFT code, 2 runs (144 atoms): 1,818 to 2,031 s each on 16 vCPUs (Intel Xeon 6975P-C, Intel Xeon Platinum 8488C).", "RPBE single points on r²SCAN's structures, in the DFT code (144 atoms): 50 s on one H100."]}